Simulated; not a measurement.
{"formula": "Ba3Sc2Ge4O14", "space_group": "C2", "property": "infrared spectrum", "method": {"name": "r²SCAN, from the harmonic vibrations at Γ and the Born charges", "program": "dft", "known_error": "In our tests of r²SCAN on 200 measured infrared and Raman lines of 41 crystals, half of the frequencies were within 1.6% and nine in ten within 7%, soft ones worst, but no intensity was compared with a measurement."}, "notes": ["By symmetry, the optical modes are 32A + 34B, seen in both Raman and infrared spectra.", "Only a few kinds of bond are examined in naming a mode's motion, so it may also stretch others.", "The lines are at their harmonic, transverse frequencies. Stability away from Γ wasn't calculated. Intensities are areas, averaged over directions and for a mole of the formula as it's written. A relative one has the largest as 100. Brackets give the direction of the field that is absorbed. Only the main shares of the kinetic energy are given.", "The remaining notes are on the crystal's structure and ground state.", "The gap in r²SCAN is typically 20 to 30% too narrow, by our tests."], "caution": "Some of these results are doubtful; see the notes after them.", "values": {"infrared_active_lines": 66, "strongest_line_cm-1": 728, "its_intensity_km_per_mol": 1259, "total_intensity_km_per_mol": 16113, "highest_polar_longitudinal_frequency_cm-1": 849, "lines": [{"frequency_cm-1": 68, "symmetry": "B (⊥ b)", "relative_intensity": 11, "raman_active": true, "kinetic_energy": "O 63%, Ba 19%"}, {"frequency_cm-1": 78, "symmetry": "B (⊥ b)", "relative_intensity": 5, "raman_active": true, "kinetic_energy": "Ba 53%, O 35%"}, {"frequency_cm-1": 84, "symmetry": "A (∥ b)", "relative_intensity": 4, "raman_active": true, "kinetic_energy": "Ba 86%"}, {"frequency_cm-1": 89, "symmetry": "A (∥ b)", "relative_intensity": 0, "raman_active": true, "kinetic_energy": "Ba 93%"}, {"frequency_cm-1": 90, "symmetry": "B (⊥ b)", "relative_intensity": 2, "raman_active": true, "kinetic_energy": "Ba 79%"}, {"frequency_cm-1": 99, "symmetry": "A (∥ b)", "relative_intensity": 0, "raman_active": true, "kinetic_energy": "Ba 55%, Ge 25%, O 18%"}, {"frequency_cm-1": 101, "symmetry": "B (⊥ b)", "relative_intensity": 5, "raman_active": true, "kinetic_energy": "Ba 65%, O 25%"}, {"frequency_cm-1": 110, "symmetry": "B (⊥ b)", "relative_intensity": 10, "raman_active": true, "kinetic_energy": "Ba 47%, Ge 30%, O 21%"}, {"frequency_cm-1": 115, "symmetry": "A (∥ b)", "relative_intensity": 2, "raman_active": true, "kinetic_energy": "Ba 66%, Ge 20%"}, {"frequency_cm-1": 121, "symmetry": "A (∥ b)", "relative_intensity": 5, "raman_active": true, "kinetic_energy": "Ge 33%, O 30%, Ba 23%"}, {"frequency_cm-1": 128, "symmetry": "B (⊥ b)", "relative_intensity": 1, "raman_active": true, "kinetic_energy": "Ba 78%"}, {"frequency_cm-1": 131, "symmetry": "B (⊥ b)", "relative_intensity": 2, "raman_active": true, "kinetic_energy": "O 36%, Ge 33%, Ba 16%"}, {"frequency_cm-1": 142, "symmetry": "A (∥ b)", "relative_intensity": 4, "raman_active": true, "kinetic_energy": "Ge 50%, O 39%"}, {"frequency_cm-1": 148, "symmetry": "A (∥ b)", "relative_intensity": 8, "raman_active": true, "kinetic_energy": "O 53%, Ge 27%"}, {"frequency_cm-1": 155, "symmetry": "B (⊥ b)", "relative_intensity": 0, "raman_active": true, "kinetic_energy": "Ge 40%, O 32%, Sc 18%"}, {"frequency_cm-1": 162, "symmetry": "A (∥ b)", "relative_intensity": 5, "raman_active": true, "kinetic_energy": "O 47%, Ge 47%"}, {"frequency_cm-1": 174, "symmetry": "B (⊥ b)", "relative_intensity": 19, "raman_active": true, "kinetic_energy": "O 46%, Sc 39%"}, {"frequency_cm-1": 187, "symmetry": "A (∥ b)", "relative_intensity": 2, "raman_active": true, "kinetic_energy": "O 55%, Ge 42%"}, {"frequency_cm-1": 188, "symmetry": "B (⊥ b)", "relative_intensity": 1, "raman_active": true, "kinetic_energy": "O 46%, Ge 24%, Ba 18%"}, {"frequency_cm-1": 189, "symmetry": "B (⊥ b)", "relative_intensity": 5, "raman_active": true, "kinetic_energy": "O 46%, Ge 33%, Ba 15%"}, {"frequency_cm-1": 207, "symmetry": "B (⊥ b)", "relative_intensity": 24, "raman_active": true, "kinetic_energy": "O 61%, Sc 20%, Ge 17%"}, {"frequency_cm-1": 208, "symmetry": "A (∥ b)", "relative_intensity": 2, "raman_active": true, "kinetic_energy": "O 58%, Ge 33%"}, {"frequency_cm-1": 231, "symmetry": "A (∥ b)", "relative_intensity": 7, "raman_active": true, "kinetic_energy": "O 68%, Ge 21%"}, {"frequency_cm-1": 236, "symmetry": "B (⊥ b)", "relative_intensity": 3, "raman_active": true, "kinetic_energy": "O 48%, Ge 36%"}, {"frequency_cm-1": 238, "symmetry": "A (∥ b)", "relative_intensity": 27, "raman_active": true, "kinetic_energy": "O 47%, Sc 39%"}, {"frequency_cm-1": 246, "symmetry": "A (∥ b)", "relative_intensity": 8, "raman_active": true, "kinetic_energy": "O 89%"}, {"frequency_cm-1": 262, "symmetry": "B (⊥ b)", "relative_intensity": 6, "raman_active": true, "kinetic_energy": "Sc 41%, O 34%, Ge 24%"}, {"frequency_cm-1": 266, "symmetry": "B (⊥ b)", "relative_intensity": 10, "raman_active": true, "kinetic_energy": "Sc 41%, O 41%, Ge 15%"}, {"frequency_cm-1": 268, "symmetry": "A (∥ b)", "relative_intensity": 0, "raman_active": true, "kinetic_energy": "O 80%, Ge 17%"}, {"frequency_cm-1": 271, "symmetry": "B (⊥ b)", "relative_intensity": 2, "raman_active": true, "kinetic_energy": "O 73%, Ge 20%"}, {"frequency_cm-1": 288, "symmetry": "B (⊥ b)", "relative_intensity": 85, "raman_active": true, "kinetic_energy": "O 80%"}, {"frequency_cm-1": 296, "symmetry": "A (∥ b)", "relative_intensity": 3, "raman_active": true, "kinetic_energy": "O 67%, Sc 18%"}, {"frequency_cm-1": 300, "symmetry": "B (⊥ b)", "relative_intensity": 46, "raman_active": true, "kinetic_energy": "O 73%, Sc 15%"}, {"frequency_cm-1": 315, "symmetry": "A (∥ b)", "relative_intensity": 3, "raman_active": true, "kinetic_energy": "O 65%, Sc 18%, Ge 17%"}, {"frequency_cm-1": 322, "symmetry": "B (⊥ b)", "relative_intensity": 22, "raman_active": true, "kinetic_energy": "O 81%"}, {"frequency_cm-1": 328, "symmetry": "A (∥ b)", "relative_intensity": 72, "raman_active": true, "kinetic_energy": "O 70%, Ge 18%"}, {"frequency_cm-1": 339, "symmetry": "A (∥ b)", "relative_intensity": 5, "raman_active": true, "kinetic_energy": "O 88%"}, {"frequency_cm-1": 340, "symmetry": "B (⊥ b)", "relative_intensity": 18, "raman_active": true, "kinetic_energy": "O 50%, Ge 28%, Sc 22%"}, {"frequency_cm-1": 354, "symmetry": "A (∥ b)", "relative_intensity": 17, "raman_active": true, "kinetic_energy": "O 77%, Ge 16%"}, {"frequency_cm-1": 359, "symmetry": "B (⊥ b)", "relative_intensity": 6, "raman_active": true, "kinetic_energy": "O 88%"}, {"frequency_cm-1": 365, "symmetry": "B (⊥ b)", "relative_intensity": 13, "raman_active": true, "kinetic_energy": "O 71%, Sc 17%"}, {"frequency_cm-1": 384, "symmetry": "A (∥ b)", "relative_intensity": 33, "raman_active": true, "kinetic_energy": "O 78%"}, {"frequency_cm-1": 394, "symmetry": "A (∥ b)", "relative_intensity": 17, "raman_active": true, "kinetic_energy": "O 80%"}, {"frequency_cm-1": 394, "symmetry": "B (⊥ b)", "relative_intensity": 14, "raman_active": true, "kinetic_energy": "O 70%, Sc 19%"}, {"frequency_cm-1": 434, "symmetry": "B (⊥ b)", "relative_intensity": 18, "raman_active": true, "kinetic_energy": "O 82%"}, {"frequency_cm-1": 460, "symmetry": "B (⊥ b)", "relative_intensity": 100, "raman_active": true, "kinetic_energy": "O 87%"}, {"frequency_cm-1": 466, "symmetry": "A (∥ b)", "relative_intensity": 4, "raman_active": true, "kinetic_energy": "O 77%"}, {"frequency_cm-1": 483, "symmetry": "B (⊥ b)", "relative_intensity": 21, "raman_active": true, "kinetic_energy": "O 79%, Ge 19%"}, {"frequency_cm-1": 495, "symmetry": "A (∥ b)", "relative_intensity": 0, "raman_active": true, "kinetic_energy": "O 72%, Ge 27%"}, {"frequency_cm-1": 523, "symmetry": "A (∥ b)", "relative_intensity": 1, "raman_active": true, "kinetic_energy": "O 84%, Ge 16%"}, {"frequency_cm-1": 526, "symmetry": "B (⊥ b)", "relative_intensity": 44, "raman_active": true, "kinetic_energy": "O 79%"}, {"frequency_cm-1": 537, "symmetry": "A (∥ b)", "relative_intensity": 12, "raman_active": true, "kinetic_energy": "O 91%"}, {"frequency_cm-1": 561, "symmetry": "B (⊥ b)", "relative_intensity": 92, "raman_active": true, "kinetic_energy": "O 65%, Sc 24%"}, {"frequency_cm-1": 610, "symmetry": "A (∥ b)", "relative_intensity": 37, "raman_active": true, "kinetic_energy": "O 93%"}, {"frequency_cm-1": 706, "symmetry": "A (∥ b)", "relative_intensity": 85, "raman_active": true, "kinetic_energy": "O 91%", "motion": "stretches Ge–O"}, {"frequency_cm-1": 707, "symmetry": "B (⊥ b)", "relative_intensity": 43, "raman_active": true, "kinetic_energy": "O 89%", "motion": "stretches Ge–O"}, {"frequency_cm-1": 728, "symmetry": "B (⊥ b)", "relative_intensity": 100, "raman_active": true, "kinetic_energy": "O 87%", "motion": "stretches Ge–O"}, {"frequency_cm-1": 736, "symmetry": "A (∥ b)", "relative_intensity": 33, "raman_active": true, "kinetic_energy": "O 88%", "motion": "stretches Ge–O"}, {"frequency_cm-1": 762, "symmetry": "B (⊥ b)", "relative_intensity": 60, "raman_active": true, "kinetic_energy": "O 80%, Ge 20%", "motion": "stretches Ge–O"}, {"frequency_cm-1": 784, "symmetry": "A (∥ b)", "relative_intensity": 3, "raman_active": true, "kinetic_energy": "O 81%, Ge 18%", "motion": "stretches Ge–O"}, {"frequency_cm-1": 790, "symmetry": "B (⊥ b)", "relative_intensity": 70, "raman_active": true, "kinetic_energy": "O 80%, Ge 20%", "motion": "stretches Ge–O"}, {"frequency_cm-1": 798, "symmetry": "A (∥ b)", "relative_intensity": 8, "raman_active": true, "kinetic_energy": "O 89%", "motion": "stretches Ge–O"}, {"frequency_cm-1": 800, "symmetry": "B (⊥ b)", "relative_intensity": 4, "raman_active": true, "kinetic_energy": "O 94%", "motion": "stretches Ge–O"}, {"frequency_cm-1": 801, "symmetry": "A (∥ b)", "relative_intensity": 0, "raman_active": true, "kinetic_energy": "O 85%, Ge 15%", "motion": "stretches Ge–O"}, {"frequency_cm-1": 818, "symmetry": "B (⊥ b)", "relative_intensity": 8, "raman_active": true, "kinetic_energy": "O 96%", "motion": "stretches Ge–O"}, {"frequency_cm-1": 830, "symmetry": "A (∥ b)", "relative_intensity": 0, "raman_active": true, "kinetic_energy": "O 95%", "motion": "stretches Ge–O"}]}, "structure": {"cell": {"a": 15.1, "b": 8.331, "c": 5.438, "beta": 91.66}, "sites": [["Ba", "2a", 0, 0, 0], ["Ba", "4c", 0.209, 0.6665, 0.9862], ["Sc", "2a", 0, 0.4537, 0], ["Sc", "2b", 0, 0.6641, 0.5], ["Ge", "4c", 0.1258, 0.3338, 0.4705], ["Ge", "4c", 0.1683, 0.9588, 0.5112], ["O", "4c", 0.0612, 0.2683, 0.224], ["O", "4c", 0.0673, 0.6162, 0.199], ["O", "4c", 0.0881, 0.8417, 0.6478], ["O", "4c", 0.0917, 0.4733, 0.687], ["O", "4c", 0.1575, 0.156, 0.6421], ["O", "4c", 0.1746, 0.9543, 0.1981], ["O", "4c", 0.2288, 0.3985, 0.3406]], "relaxed_in": "r²SCAN", "starting_structure": "a guess, made by putting other elements into another crystal's structure, and relaxing or resizing it with learned potentials"}, "ground_state": {"method": "r²SCAN", "program": "dft", "energy_above_hull_meV_per_atom": 1, "magnetic_order": "none"}, "notes_on_the_results": {"notes": ["The second strongest line, at 460 cm⁻¹, is 100% as strong as the strongest, so a small error could make them change places.", "The Born charges, as means over directions and each element's atoms, are 2.73 for Ba, 3.70 for Sc, 3.32 for Ge and −2.06 for O. A line's dipole needn't follow from the mean Born charges, since their principal values run from 2.94 to 4.87 for Sc and from −3.45 to −1.26 for O."]}, "run_times": {"this_property": ["r²SCAN DFPT Γ-point phonons, permittivity and Born charges with their ground state (23 atoms, 30 k-points, further k-points of its own for the field's response): 1.7 min on 16 vCPUs (Intel Xeon)."]}}